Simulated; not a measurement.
{"formula": "Ca6Rh5O15", "space_group": "R32", "property": "magnetic ordering temperature, exchange couplings and magnons", "method": {"name": "r²SCAN linear response, with a classical Monte Carlo", "program": "The DFT code and UppASD 6.0.2", "known_error": "On insulators it came within a fifth of the measured ordering temperature for 10 of 16 in our first test, but within a quarter for only 3 of 11 in a second, where it gave 0.5 to 5 times the measured one."}, "notes": ["These values belong to the calculated collinear order, which may well not be the real one, and another order would have others.", "The spins are turned slightly, with all the electrons free to relax, and the energy is mapped on E = −Σ J e·e over pairs of unit vectors, so a positive J favours parallel spins.", "The response is on a k-mesh of 48 points, with 532 empty bands and a smearing of 0.05 eV.", "The Curie–Weiss temperature is much rougher than an ordering temperature, and can have the wrong sign where couplings compete.", "A coupling's neighbours are the number of such pairs that an atom of its first site has, on average.", "An element's sites are numbered as they come in the structure.", "The remaining notes are on the crystal's structure and ground state.", "r²SCAN can choose the wrong magnetic order, or give one to a crystal that really has none."], "caution": "The crystal's structure or ground state is in some doubt; see the notes after the results.", "values": {"neel_temperature_K": null, "mean_field_temperature_K": 240, "curie_weiss_temperature_K": 152, "model_keeps_the_order": null, "magnon_bandwidth_meV": null, "mean_spins_with_what_they_induce_μB": {"Rh1": 0.96, "Rh2": 0.86}, "chief_couplings": [{"pair": "Rh1–Rh2", "distance_Å": 2.64, "neighbours": 2, "spins": "parallel", "J_meV": 39.5}, {"pair": "Rh1–Rh2", "distance_Å": 5.61, "neighbours": 2, "spins": "parallel", "J_meV": 0.38}, {"pair": "Rh1–Rh2", "distance_Å": 5.61, "neighbours": 4, "spins": "half opposed", "J_meV": 0.1}, {"pair": "Rh2–Rh2", "distance_Å": 5.27, "neighbours": 1, "spins": "parallel", "J_meV": -6.5}, {"pair": "Rh2–Rh2", "distance_Å": 7.77, "neighbours": 1, "spins": "opposed", "J_meV": -18.7}]}, "structure": {"cell": {"a": 9.256, "c": 13.039}, "sites": [["Ca", "9d", 0.6494, 0, 0], ["Ca", "9e", 0.3109, 0, 0.5], ["Rh", "3a", 0, 0, 0], ["Rh", "6c", 0, 0, 0.2021], ["Rh", "6c", 0, 0, 0.3983], ["O", "9e", 0.8344, 0, 0.5], ["O", "18f", 0.0271, 0.1841, 0.7], ["O", "18f", 0.0613, 0.8767, 0.1018]], "relaxed_in": "r²SCAN", "starting_structure": "a guess, made by putting other elements into another crystal's structure, and relaxing or resizing it with learned potentials"}, "ground_state": {"method": "r²SCAN", "program": "dft", "energy_above_hull_meV_per_atom": 79, "magnetic_order": "antiferromagnetic", "kind_of_order_is_decided_in_this_method": false}, "notes_on_the_results": {"notes": ["In this calculation it is an insulator, with a gap of 0.21 eV. That is judged on a k-mesh, between whose points so narrow a gap may close. The moments on Rh3 (0.22 μB) and O3 (0.11 μB) count as induced, and not as spins.", "All of one atom's couplings add up to: Rh1 +81.7, Rh2 +51.1 meV. In such a sum each counts as positive where it favours this order. The model fades them out between 7 and 14 Å, and each sum is of the faded ones, though the chief couplings are given whole. Pairs that the crystal's symmetry relates have different couplings in this order, which no Heisenberg model on a rigid lattice would give. One cause may be that the order strains the cell, so that the pairs' lengths differ from those listed by up to 0.03 Å. The couplings are therefore averaged for all but the magnons, and then add up to: Rh1 +79.1, Rh2 +51.0 meV. In the model, parallel spins lie 12 meV per spin above this order, with the structure held.", "Cooled in UppASD, the model ends in a collinear state that may be only another domain of the calculated order, 0.08 meV per spin below this order. That gain is 0.3% of the cooled state's energy. In that state the Rh1–Rh2 pairs at 5.61 Å that are parallel in this order have a mean cosine of −1.00, and the Rh2–Rh2 pairs at 6.89 Å that are parallel in this order have a mean cosine of −1.00.", "In a classical Monte Carlo (UppASD) the cooled state orders at 13 K, against 240 K in mean field. Since that state may not be the calculated order, only the mean-field figure, which is nearly the same for both, is given as a value. Its couplings of over a twentieth of the strongest join the spins only into chains. The Monte Carlo's figure then rests on what little holds the order together, and on the shape of the sample that was simulated, so it isn't given as a value. Whether and where the real crystal orders would also depend on quantum fluctuations and on the anisotropy, which is left out.", "With the same couplings, quantum spins that all had one S would have mean-field and Curie–Weiss temperatures (S + 1)/S times as large as these classical ones. But the model's moments differ in size, and if the real spins do too, no such factor holds.", "The remaining notes are on the crystal's structure and ground state.", "The magnetic order is undecided, since the states that were compared may fill their orbitals differently.", "In its magnetic order, a distortion strains the crystal by up to 0.3% and shifts atoms by up to 0.03 Å, which is averaged out in the structure that is given.", "Without a U, the gap in r²SCAN of a compound with moments on an open d shell can be several times too narrow.", "The ground state leaves out spin–orbit coupling, which is strong on Rh, and can change or remove the moments, and with them the order and any gap."]}, "run_times": {"this_property": ["r²SCAN single point (52 atoms, 30 k-points, spin-polarised, light settings): 44 s on 16 vCPUs (Intel Xeon).", "r²SCAN single point with exchange couplings (52 atoms, 48 k-points, spin-polarised): 49 min on 32 vCPUs (Intel Xeon).", "UppASD, classical Heisenberg Monte Carlo temperature scan with the model's ground state and spin waves (6 spins and 300 couplings per cell, supercells of some thousands of spins): 51 s on 16 vCPUs (AMD EPYC).", "Together these used 27 vCPU-hours."]}}